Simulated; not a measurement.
{"series": "Single impacts of F at 5 eV on bare Si(100), with buckled dimers (p(2×2)), along the normal", "what_changes": "the aim", "about": "These values are gathered from the members' own records, and the series may have further members that aren't given here. A pair of members is compared in the methods that have both. The methods disagree on it if two put it in opposite orders, each by more than any stated margin, and it's otherwise too close to tell if one is within that margin. Signs are counted likewise. A percentage is null where the mean size is within the margin. Agreement between methods doesn't show that they're right.", "quantities": [{"quantity": "the share of its energy that the projectile takes away, in %", "methods_and_checks": ["Each value is from one trajectory of a neutral atom into a slab at rest, by Born–Oppenheimer dynamics in VASP in the functional that is named. It hasn't been checked against measurements. The periodic cells are small, which can change what leaves and the damage. Such cells were tested against much larger ones with Ar, on a learned potential. Where either cell lost an atom off its top, both lost as many in about 70%. The counts of broken bonds differed by 28% of their mean. Bonds are judged by distance."], "members": [{"member": "a point 0.1 Å from the highest Si atom", "note": "In r²SCAN: The F stays, and once relaxed lies 0.6 Å above the host's top, bonded to 1 Si (1.62 Å). Nothing leaves within 324 fs. Once relaxed, atoms of the slab that have moved by over 1 Å: 1 Si (it began 1.4 Å beneath the host's top). The furthest move is 1.01 Å. Bonds between its remaining atoms that are broken: 1 Si–Si. New ones: 1 Si–Si (2.46 Å). Its own record lists a doubt.", "r²SCAN": 0.0}, {"member": "point 1 of an evenly scattered sequence", "note": "In r²SCAN: The F stays, and once relaxed lies 2.5 Å beneath the host's top, bonded to 1 Si (1.76 Å). Nothing leaves within 243 fs. Once relaxed, atoms of the slab that have moved by over 1 Å: 2 Si (the deepest began 0.7 Å beneath the host's top). The furthest move is 2.10 Å. Bonds between its remaining atoms that are broken: 1 Si–Si. New ones: 2 Si–Si (2.48 to 2.49 Å). Its own record lists a doubt.", "r²SCAN": 0.0}]}, {"quantity": "the projectile's greatest depth beneath the host's highest atom, in Å", "methods_and_checks": ["Each value is from one trajectory of a neutral atom into a slab at rest, by Born–Oppenheimer dynamics in VASP in the functional that is named. It hasn't been checked against measurements."], "members": [{"member": "a point 0.1 Å from the highest Si atom", "note": "Its own record lists a doubt.", "r²SCAN": 0.33}, {"member": "point 1 of an evenly scattered sequence", "note": "Its own record lists a doubt.", "r²SCAN": 2.75}]}, {"quantity": "the greatest kinetic energy of any of the slab's atoms, in eV", "methods_and_checks": ["Each value is from one trajectory of a neutral atom into a slab at rest, by Born–Oppenheimer dynamics in VASP in the functional that is named. It hasn't been checked against measurements."], "members": [{"member": "a point 0.1 Å from the highest Si atom", "note": "Its own record lists a doubt.", "r²SCAN": 9.26}, {"member": "point 1 of an evenly scattered sequence", "note": "Its own record lists a doubt.", "r²SCAN": 1.46}]}, {"quantity": "the potential energy at the step with the greatest force on the projectile, in eV", "methods_and_checks": ["Single points in VASP on structures from one r²SCAN trajectory for each member, counted from the slab at rest and the projectile far away. All the methods share those structures, and what an impact leaves is partly chance, so their agreement doesn't make a jump between members a trend. No such energy has been checked against a measurement."], "members": [{"member": "a point 0.1 Å from the highest Si atom", "note": "Its own record lists a doubt.", "r²SCAN": 1.47, "r²SCAN+rVV10": 1.43, "PBEsol": 1.29, "RPBE": 2.24}, {"member": "point 1 of an evenly scattered sequence", "note": "Its own record lists a doubt.", "r²SCAN": -0.84, "r²SCAN+rVV10": -0.92, "PBEsol": -1.44, "RPBE": -0.44}], "agreement": {"margin": 0.2, "all methods": {"on_each_member's_sign": {"agree": 2, "disagree": 0}, "on_each_pair's_order": {"agree": 1, "disagree": 0}}, "r²SCAN+rVV10 against r²SCAN": {"on_each_member's_sign": {"agree": 2, "disagree": 0}, "on_each_pair's_order": {"agree": 1, "disagree": 0}, "mean_difference": -0.06, "mean_absolute_difference_as_percent_of_the_mean_size": 5.2, "mean_absolute_difference_in_changes_between_members_as_percent_of_their_mean_size": 1.7}, "PBEsol against r²SCAN": {"on_each_member's_sign": {"agree": 2, "disagree": 0}, "on_each_pair's_order": {"agree": 1, "disagree": 0}, "mean_difference": -0.39, "mean_absolute_difference_as_percent_of_the_mean_size": 33.8, "mean_absolute_difference_in_changes_between_members_as_percent_of_their_mean_size": 18.2}, "RPBE against r²SCAN": {"on_each_member's_sign": {"agree": 2, "disagree": 0}, "on_each_pair's_order": {"agree": 1, "disagree": 0}, "mean_difference": 0.585, "mean_absolute_difference_as_percent_of_the_mean_size": 50.6, "mean_absolute_difference_in_changes_between_members_as_percent_of_their_mean_size": 16.0}}}, {"quantity": "the lasting energy of the relaxed slab and of all that left it, in eV", "methods_and_checks": ["Single points in VASP on structures from one r²SCAN trajectory for each member, counted from the slab at rest and the projectile far away. All the methods share those structures, and what an impact leaves is partly chance, so their agreement doesn't make a jump between members a trend. No such energy has been checked against a measurement. The periodic cells are small, which can change what leaves and the damage. Such cells were tested against much larger ones with Ar, on a learned potential. Where either cell lost an atom off its top, both lost as many in about 70%. The counts of broken bonds differed by 28% of their mean. Bonds are judged by distance."], "members": [{"member": "a point 0.1 Å from the highest Si atom", "note": "One k-point couples the damage to its periodic images, so each method's value includes +0.28 eV, by which a shifted 2×2 mesh changes r²SCAN's on the same structures. Its own record lists a doubt.", "r²SCAN": -4.51, "r²SCAN+rVV10": -4.59, "PBEsol": -4.95, "RPBE": -4.08}, {"member": "point 1 of an evenly scattered sequence", "note": "One k-point couples the damage to its periodic images, so each method's value includes +0.24 eV, by which a shifted 2×2 mesh changes r²SCAN's on the same structures. Its own record lists a doubt.", "r²SCAN": -0.59, "r²SCAN+rVV10": -0.73, "PBEsol": -1.48, "RPBE": -0.2}], "agreement": {"margin": 0.3, "all methods": {"on_each_member's_sign": {"agree": 1, "disagree": 0, "too_close_to_tell": 1}, "on_each_pair's_order": {"agree": 1, "disagree": 0}}, "r²SCAN+rVV10 against r²SCAN": {"on_each_member's_sign": {"agree": 2, "disagree": 0}, "on_each_pair's_order": {"agree": 1, "disagree": 0}, "mean_difference": -0.11, "mean_absolute_difference_as_percent_of_the_mean_size": 4.3, "mean_absolute_difference_in_changes_between_members_as_percent_of_their_mean_size": 1.5}, "PBEsol against r²SCAN": {"on_each_member's_sign": {"agree": 2, "disagree": 0}, "on_each_pair's_order": {"agree": 1, "disagree": 0}, "mean_difference": -0.665, "mean_absolute_difference_as_percent_of_the_mean_size": 26.1, "mean_absolute_difference_in_changes_between_members_as_percent_of_their_mean_size": 11.5}, "RPBE against r²SCAN": {"on_each_member's_sign": {"agree": 1, "disagree": 0, "too_close_to_tell": 1}, "on_each_pair's_order": {"agree": 1, "disagree": 0}, "mean_difference": 0.41, "mean_absolute_difference_as_percent_of_the_mean_size": 16.1, "mean_absolute_difference_in_changes_between_members_as_percent_of_their_mean_size": 1.0}}}]}